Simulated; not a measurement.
{"formula": "V2WTe6", "space_group": "C2/m", "property": "magnetic ordering temperature, exchange couplings and magnons", "method": {"name": "r²SCAN linear response, with a classical Monte Carlo", "program": "The DFT code and UppASD 6.0.2"}, "notes": ["These values belong to the calculated collinear order, which may well not be the real one, and another order would have others.", "The spins are turned slightly, with all the electrons free to relax, and the energy is mapped on E = −Σ J e·e over pairs of unit vectors, so a positive J favours parallel spins.", "The model leaves out anisotropy, which can hold a collinear order against a small gain.", "The Curie–Weiss temperature is much rougher than an ordering temperature, and can have the wrong sign where couplings compete.", "A coupling's neighbours are the number of such pairs that an atom of its first site has, on average.", "The values leave out spin–orbit coupling.", "The remaining notes are on the crystal's structure and ground state.", "r²SCAN+rVV10 can give a metal moments that are too large, or that the real one lacks, and can choose the wrong order."], "caution": "Some of these results are doubtful; see the notes after them.", "values": {"neel_temperature_K": null, "mean_field_temperature_K": null, "curie_weiss_temperature_K": -211, "model_keeps_the_order": false, "magnon_bandwidth_meV": null, "mean_spins_with_what_they_induce_μB": {"V": 1.15}, "chief_couplings": [{"pair": "V–V", "distance_Å": 3.59, "neighbours": 2, "spins": "parallel", "J_meV": 8.7}, {"pair": "V–V", "distance_Å": 4.02, "neighbours": 2, "spins": "opposed", "J_meV": -9.7}, {"pair": "V–V", "distance_Å": 5.74, "neighbours": 1, "spins": "opposed", "J_meV": -33.8}, {"pair": "V–V", "distance_Å": 6.47, "neighbours": 2, "spins": "opposed", "J_meV": -1.6}, {"pair": "V–V", "distance_Å": 6.77, "neighbours": 2, "spins": "opposed", "J_meV": -9.7}, {"pair": "V–V", "distance_Å": 7.17, "neighbours": 2, "spins": "parallel", "J_meV": -1.6}, {"pair": "V–V", "distance_Å": 8.89, "neighbours": 4, "spins": "parallel", "J_meV": -0.46}, {"pair": "V–V", "distance_Å": 8.89, "neighbours": 4, "spins": "parallel", "J_meV": -0.34}, {"pair": "V–V", "distance_Å": 9.66, "neighbours": 2, "spins": "opposed", "J_meV": 3.7}]}, "structure": {"cell": {"a": 17.418, "b": 3.586, "c": 8.135, "beta": 112.78}, "sites": [["V", "4i", 0.3459, 0, 0.6939], ["W", "2a", 0, 0, 0], ["Te", "4i", 0.1681, 0, 0.0767], ["Te", "4i", 0.1719, 0, 0.5712], ["Te", "4i", 0.4956, 0, 0.2522]], "relaxed_in": "r²SCAN+rVV10", "starting_structure": "a guess, made by putting other elements into a known structure and scaling its cell"}, "ground_state": {"method": "r²SCAN+rVV10", "program": "dft", "energy_above_hull_meV_per_atom": 131, "magnetic_order": "antiferromagnetic"}, "notes_on_the_results": {"notes": ["In this calculation it has a gap of only 0.06 eV. That is judged on a k-mesh, between whose points so narrow a gap may close.", "All of one atom's couplings add up to: V +86.4 meV. In such a sum each counts as positive where it favours this order. The model fades them out between 7 and 14 Å, and each sum is of the faded ones, though the chief couplings are given whole. In the model, parallel spins lie 70 meV per spin above this order, with the structure held.", "Cooled in UppASD, the model ends in another collinear order, 0.69 meV per spin below this order. That gain is 1.6% of the cooled state's energy. In that state the V–V pairs at 7.21 Å that are opposed in this order have a mean cosine of +1.00, and the V–V pairs at 8.89 Å that are parallel in this order have a mean cosine of −1.00.", "In a classical Monte Carlo (UppASD) the cooled state orders at 161 K, against 340 K in mean field. Since that state isn't the collinear order that was calculated, neither of its temperatures is given as a value. In one direction its order has next to no stiffness, since its layers or chains are hardly coupled or since couplings cancel, and a lone layer or chain of such spins never quite orders. So the Monte Carlo's figure is only an estimate: the temperature at which the order spreads across the finite sample that was simulated, or across one of its layers. Whether and where the real crystal orders would depend on its anisotropy and on quantum fluctuations, which are left out.", "The response is on a k-mesh of 108 points, with a smearing of 0.05 eV. The DFT code warned that this smearing is too wide for a gap on that mesh, so the couplings may be far from those at 0 K. The DFT code warned that this mesh is coarse for partly filled bands, so the couplings may be far off.", "The remaining notes are on the crystal's structure and ground state.", "The ground state's bands, in r²SCAN+rVV10, touch or overlap only slightly, and that functional can close a real gap."]}, "run_times": {"this_property": ["r²SCAN single point (9 atoms, 64 k-points, spin-polarised, light settings): 19 s on 4 vCPUs (AMD EPYC).", "r²SCAN single point with exchange couplings (9 atoms, 108 k-points, spin-polarised): 2.2 min on 16 vCPUs (Intel Xeon).", "UppASD, classical Heisenberg Monte Carlo temperature scan with the model's ground state (2 spins and 91 couplings per cell, supercells of some thousands of spins): 3.3 min on 2 vCPUs (AMD EPYC).", "Together these used 44 vCPU-minutes."]}}